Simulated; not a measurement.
{"series": "Adsorption of ethyl compounds, EtX, on β-Si₃N₄(0001) with 6.0 F and 6.0 NH per nm²", "what_changes": "the head group X", "about": "These values are gathered from the members' own records, and the series may have further members that aren't given here. A pair of members is compared in the methods that have both. The methods disagree on it if two put it in opposite orders, each by more than any stated margin, and it's otherwise too close to tell if one is within that margin. Signs are counted likewise. A percentage is null where the mean size is within the margin. Agreement between methods doesn't show that they're right.", "quantities": [{"quantity": "adsorption energy, in eV", "methods_and_checks": ["Plane-wave PAW DFT, with one adsorbate in a periodic slab's cell. A learned potential proposed the poses, r²SCAN+rVV10 relaxed the best, and the other functionals took its lowest structure, which they relaxed again on metals and left as it was elsewhere, so another form may be lower in them. Each value is for the lowest structure found in which the adsorbate stays whole, counted from the clean slab and the free adsorbate, and is negative for binding. A member that reacted in every start, or in effect in its lowest structure, is missing. Reactions weren't searched for and no barrier was calculated, so a member with no remark on a lower product may be only metastable too. Members can also differ in their cell, as each one's coverage shows, and unlike surfaces in their slab's thickness and in how fully they're ended."], "members": [{"member": "C2H6", "note": "0.7 per nm²; no bond to the surface; its class is unchecked against measurements", "r²SCAN+rVV10": -0.28, "rev-vdW-DF2": -0.22, "RPBE-D3": -0.27, "HSE06-D3": -0.28, "ωB97M-V": -0.3}, {"member": "EtOH", "note": "0.7 per nm²; hydrogen-bonded; its class is unchecked against measurements", "r²SCAN+rVV10": -0.58, "rev-vdW-DF2": -0.51, "RPBE-D3": -0.51, "HSE06-D3": -0.54, "ωB97M-V": -0.58}, {"member": "EtSH", "note": "0.7 per nm²; hydrogen-bonded; its class is unchecked against measurements", "r²SCAN+rVV10": -0.47, "rev-vdW-DF2": -0.4, "RPBE-D3": -0.43, "HSE06-D3": -0.5, "ωB97M-V": -0.48}, {"member": "EtCOOH", "note": "0.7 per nm²; hydrogen-bonded; its class is unchecked against measurements", "r²SCAN+rVV10": -0.76, "rev-vdW-DF2": -0.65, "RPBE-D3": -0.64, "HSE06-D3": -0.72, "ωB97M-V": -0.76}, {"member": "EtI", "note": "0.7 per nm²; no bond to the surface; its class is unchecked against measurements", "r²SCAN+rVV10": -0.45, "rev-vdW-DF2": -0.39, "RPBE-D3": -0.43, "HSE06-D3": -0.54, "ωB97M-V": -0.48}], "agreement": {"margin": 0.05, "all methods": {"on_each_member's_sign": {"agree": 5, "disagree": 0}, "on_each_pair's_order": {"agree": 7, "disagree": 0, "too_close_to_tell": 3}}, "rev-vdW-DF2 against r²SCAN+rVV10": {"on_each_member's_sign": {"agree": 5, "disagree": 0}, "on_each_pair's_order": {"agree": 9, "disagree": 0, "too_close_to_tell": 1}, "mean_difference": 0.074, "mean_absolute_difference_as_percent_of_the_mean_size": 14.6, "mean_absolute_difference_in_changes_between_members_as_percent_of_their_mean_size": 10.1}, "RPBE-D3 against r²SCAN+rVV10": {"on_each_member's_sign": {"agree": 5, "disagree": 0}, "on_each_pair's_order": {"agree": 9, "disagree": 0, "too_close_to_tell": 1}, "mean_difference": 0.052, "mean_absolute_difference_as_percent_of_the_mean_size": 10.2, "mean_absolute_difference_in_changes_between_members_as_percent_of_their_mean_size": 24.8}, "HSE06-D3 against r²SCAN+rVV10": {"on_each_member's_sign": {"agree": 5, "disagree": 0}, "on_each_pair's_order": {"agree": 7, "disagree": 0, "too_close_to_tell": 3}, "mean_difference": -0.008, "mean_absolute_difference_as_percent_of_the_mean_size": 7.9, "mean_absolute_difference_in_changes_between_members_as_percent_of_their_mean_size": 30.3}, "ωB97M-V against r²SCAN+rVV10": {"on_each_member's_sign": {"agree": 5, "disagree": 0}, "on_each_pair's_order": {"agree": 9, "disagree": 0, "too_close_to_tell": 1}, "mean_difference": -0.012, "mean_absolute_difference_as_percent_of_the_mean_size": 2.4, "mean_absolute_difference_in_changes_between_members_as_percent_of_their_mean_size": 7.3}}}]}